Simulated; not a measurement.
{"material": "amorphous Si₈₆Mg₁₄ oxynitride with 17% N", "family": "silicate, aluminate and oxynitride glasses", "design": {"Al": 0, "Mg": 14, "Sr": 0, "La": 0, "Y": 0, "Sc": 0, "Ta": 0, "Ti": 0, "nitrogen": 17}, "nominal_atomic_percent": {"Si": 31.68, "Mg": 5.16, "O": 52.42, "N": 10.74}, "method": "One small cell of this glass, which a learned potential quenched from the melt. r²SCAN in the DFT code relaxed the atoms without spin, in a cell whose volume the potential had set, and HSE06 was run on the result. A gap lies between a cell's highest filled and lowest empty levels at Γ, so tail and defect states count. The formation energy is from the elements' crystals and O₂ and N₂ molecules, with no correction. The quench is many orders of magnitude faster than any real melt's, and the glass has no hydrogen or pores, so a deposited film may be denser or lighter. This composition may crystallise, unmix or lose nitrogen when it is really melted.", "check_against_measurements": "None of these values has been checked against measurements.", "atoms_in_the_cell": {"Mg": 4, "N": 8, "O": 42, "Si": 25}, "shows_crystalline_order": false, "formation_energy_ev_per_atom": -2.524, "r2scan_gap_ev": 3.693, "hse06_gap_ev": 4.631, "relaxation": {"converged": true, "steps": 6, "energy_change_ev": -0.079, "largest_force_left_ev_per_angstrom": 0.048}, "structure_from_the_learned_potential": {"cubic_cell_side_angstrom": 10.215, "positions_angstrom": {"Mg": [[0.946, 8.392, 9.568], [2.622, 3.886, 6.198], [4.371, 6.271, 6.305], [0.0, 7.997, 6.957]], "N": [[1.062, 1.408, 5.011], [5.085, 4.361, 2.708], [5.024, 9.332, 2.792], [5.156, 7.631, 5.022], [4.413, 6.794, 1.314], [9.163, 4.667, 8.013], [0.049, 4.818, 0.568], [5.062, 4.238, 10.0]], "O": [[4.692, 0.155, 7.848], [7.012, 9.607, 4.599], [3.221, 9.615, 5.015], [9.145, 7.269, 0.942], [1.629, 4.407, 8.699], [7.494, 0.362, 2.134], [9.949, 6.329, 5.788], [6.925, 5.724, 1.101], [9.225, 2.4, 1.709], [0.48, 3.716, 5.982], [3.885, 4.667, 7.441], [7.842, 7.179, 4.194], [1.444, 7.109, 1.25], [3.029, 2.948, 4.079], [7.262, 0.523, 7.784], [9.68, 9.404, 8.441], [6.174, 5.536, 7.61], [4.997, 7.743, 8.064], [6.732, 8.291, 1.136], [4.314, 2.166, 1.621], [2.93, 7.751, 3.31], [0.462, 6.781, 8.666], [9.534, 1.552, 7.317], [5.74, 1.509, 9.78], [3.472, 5.192, 4.973], [8.456, 1.082, 9.922], [5.861, 1.643, 3.707], [7.478, 7.231, 9.156], [6.829, 2.756, 1.504], [1.854, 2.209, 7.415], [9.919, 5.949, 3.091], [4.537, 9.2, 0.034], [8.432, 4.689, 5.098], [0.668, 8.925, 5.352], [1.897, 0.365, 3.074], [5.712, 2.802, 7.652], [2.554, 8.818, 8.602], [0.779, 2.336, 10.001], [2.577, 5.211, 2.509], [1.281, 2.923, 2.352], [7.302, 7.795, 6.645], [3.293, 2.328, 9.439]], "Si": [[0.182, 5.213, 8.991], [5.571, 2.719, 2.532], [1.875, 2.834, 8.939], [9.463, 4.782, 6.42], [8.995, 6.088, 4.417], [5.867, 1.237, 8.18], [7.953, 1.593, 1.171], [6.361, 0.117, 3.293], [1.638, 9.98, 4.68], [7.593, 7.093, 0.538], [0.266, 3.179, 1.105], [6.518, 7.117, 7.895], [6.771, 8.061, 5.089], [1.798, 1.952, 3.524], [4.112, 9.063, 8.669], [5.348, 5.282, 1.199], [2.853, 6.75, 2.064], [0.526, 2.101, 6.428], [4.112, 8.587, 4.097], [8.784, 0.538, 8.404], [5.128, 8.426, 1.321], [4.615, 2.567, 0.085], [0.035, 6.221, 1.52], [5.228, 4.293, 8.229], [3.575, 4.455, 3.562]]}}, "structure_relaxed_by_dft": {"cubic_cell_side_angstrom": 10.215, "positions_angstrom": {"Mg": [[0.952, 8.426, 9.519], [2.635, 3.865, 6.215], [4.385, 6.238, 6.27], [10.178, 8.023, 6.924]], "N": [[1.097, 1.416, 5.036], [5.097, 4.355, 2.709], [5.033, 9.327, 2.798], [5.149, 7.641, 5.025], [4.408, 6.799, 1.319], [9.157, 4.645, 8.022], [0.03, 4.809, 0.572], [5.057, 4.222, 10.003]], "O": [[4.69, 0.172, 7.834], [7.023, 9.601, 4.596], [3.213, 9.609, 5.026], [9.133, 7.263, 0.974], [1.624, 4.423, 8.728], [7.503, 0.357, 2.13], [9.934, 6.327, 5.804], [6.911, 5.732, 1.053], [9.227, 2.377, 1.738], [0.492, 3.731, 5.986], [3.896, 4.676, 7.441], [7.833, 7.162, 4.188], [1.425, 7.106, 1.28], [3.068, 2.914, 4.033], [7.26, 0.529, 7.77], [9.672, 9.419, 8.421], [6.183, 5.551, 7.643], [5.032, 7.77, 8.079], [6.72, 8.301, 1.107], [4.338, 2.136, 1.619], [2.92, 7.749, 3.317], [0.44, 6.791, 8.681], [9.538, 1.577, 7.329], [5.736, 1.484, 9.776], [3.448, 5.17, 4.96], [8.457, 1.095, 9.914], [5.874, 1.639, 3.701], [7.523, 7.261, 9.141], [6.835, 2.746, 1.479], [1.854, 2.218, 7.438], [9.904, 5.916, 3.108], [4.509, 9.212, 0.035], [8.425, 4.677, 5.115], [0.646, 8.944, 5.337], [1.881, 0.365, 3.085], [5.704, 2.812, 7.66], [2.566, 8.827, 8.55], [0.782, 2.331, 10.021], [2.592, 5.202, 2.496], [1.275, 2.936, 2.359], [7.321, 7.782, 6.632], [3.293, 2.32, 9.446]], "Si": [[0.165, 5.217, 8.994], [5.59, 2.711, 2.522], [1.877, 2.848, 8.954], [9.456, 4.779, 6.434], [8.985, 6.075, 4.436], [5.866, 1.244, 8.175], [7.956, 1.586, 1.166], [6.376, 0.109, 3.291], [1.634, 9.987, 4.689], [7.592, 7.105, 0.527], [0.254, 3.168, 1.115], [6.539, 7.131, 7.902], [6.765, 8.052, 5.084], [1.79, 1.949, 3.525], [4.12, 9.078, 8.659], [5.343, 5.282, 1.19], [2.848, 6.743, 2.068], [0.534, 2.122, 6.44], [4.104, 8.592, 4.103], [8.781, 0.555, 8.393], [5.124, 8.44, 1.314], [4.624, 2.546, 0.088], [0.021, 6.204, 1.542], [5.236, 4.305, 8.238], [3.573, 4.436, 3.55]]}}, "run_times": ["a learned potential's quench at 7 K/ps in LAMMPS, 4 melts to a run, 4 runs (396 to 404 atoms): 3,945 to 4,197 s each on 4 vCPUs (AMD EPYC).", "a learned potential's quench of 6 small cells in LAMMPS (79 atoms): 207 s on 4 vCPUs (AMD EPYC).", "r²SCAN relaxation, 6 runs (76 to 84 atoms): 22 to 76 s each on 16 vCPUs (AMD EPYC, Intel Xeon).", "r²SCAN single point, 6 runs (76 to 84 atoms): 6 to 9 s each on 16 vCPUs (AMD EPYC).", "HSE06 single point, 6 runs (76 to 84 atoms): 13 to 40 s each on 16 vCPUs (AMD EPYC, Intel Xeon)."]}